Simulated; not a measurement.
{"material": "Pnma PtGe(001) on R-3m CuAlO₂(01-12)", "family": "metals on semiconductors and insulators", "design": {"substrate": "CuAlO2", "film": "PtGe", "fit": 1}, "method": "One abrupt interface between two stoichiometric slabs in vacuum, at 0 K, with the film strained to the substrate. Indices are on the axes of each space group's standard setting. Each crystal was relaxed beforehand in r²SCAN+rVV10 in VASP. The learned potential PET-MAD ranked its faces and endings, and with D3 chose the arrangement, and but for magnetic metals and some other magnets set the film's thinning and inner displacements and each slab's far face, which DFT holds as they are. r²SCAN+rVV10 in our DFT code (PAW, 480 eV, dipole correction) relaxed up to 6 Å on each side of the interface, and the same atoms of each slab alone, for up to three pairs of endings. The values are those of the pair with the highest work of separation less the cost of its two cuts, which is the potential's less what the bare slabs gain in DFT. Band edges are those of the unstrained bulk crystals in HSE06, plus any spin–orbit shift from r²SCAN in VASP, lined up by the atoms' potentials in each slab's middle, and followed to the interface along any field there.", "check_against_measurements": {"summary": "The barriers were compared with published measurements on 249 pairs, whatever face was measured and with a pair's two barriers related by its measured gap, and were 0.45 eV off for electrons and 0.53 for holes (root mean square), with the largest misses on wide gaps. Their differences between two substrates under one metal beat predicting none, though for electrons only narrowly without the gaps of over 5 eV, but those between two metals on one substrate didn't: they were 0.44 eV off against 0.38, though 70% of those measured at 0.2 eV or more had the right sign. The works were compared with those of 62 pairs, mostly from liquid drops on ceramics or glass and then raised by 28% (the median by which the solid metals' calculated surface energies exceed their liquids' measured surface tensions), and were 0.76 J/m² too high on average, most of all on nitrides, SiC and diamond, and their differences were worse than predicting none (1.04 against 0.54 J/m²). The dipole is unchecked. Where two metals' barriers were calculated to differ by 0.65 eV or more, the measured difference was typically a third of that, so a ranking of metals is the calculation's, and may not hold in real contacts. The 25 electron barriers that were calculated at 0.6 eV or less, with 1.5 eV or more for holes, were 0.5 eV too low on average. About a fifth of the library was added after this comparison: most of its magnets, ordered alloys and semimetals, every crystal of over 24 atoms, and those with Pr, Nd or a noble gas. Eleven electron barriers with those metals, seven of them Cr's, were then 0.77 eV off, or 0.43 without Cr on BN, which was 2.2 eV too low. Three more were stopped unfinished.", "properties": {"electron barrier": {"bar": "missed, with an error in a change of substrate of 0.63 eV, against a bar of 0.40 and 1.31 for predicting no change", "least_change_taken_as_resolved": "0.65 eV"}, "hole barrier": {"bar": "missed, with an error in a change of substrate of 0.80 eV, against a bar of 0.40 and 1.71 for predicting no change", "least_change_taken_as_resolved": "0.8 eV"}}, "failed": {"a barrier's change between two metals on one substrate": "an error of 0.44 eV, against a bar of 0.40 and 0.38 for predicting no change", "work of separation": "an error in a change of 1.04 J/m², against a bar of 0.45 and 0.54 for predicting no change"}}, "known_limit": "Against measurements of liquid metals on crystals with a gap, this method's works of separation did worse than predicting no change. They are those of ideal, clean faces, and can be many times the measured ones, above all on diamond, SiC and nitrides. Our DFT code often warns that a k-mesh, which is shifted off Γ, lacks the crystal's symmetry. For 107 bulk crystals with that warning, the HSE06 gaps were within 0.1 eV of VASP's. Its effect on the slabs is untested.", "warnings": ["Nothing tests how far the two crystals would react in time, or whether this interface could be grown. Other faces, endings or oxygen contents can give very different values."], "substrate": {"formula": "CuAlO2", "space_group": "R-3m", "lattice_lengths_A": [2.834, 2.834, 16.945], "face": "(01-12)", "cells_in_the_ending": 1, "outer_planes_before_relaxing": "O, CuAl at 0.5 Å, O at 1.0 Å, O at 2.4 Å", "on_the_relaxed_bare_face": "each element's outermost atom lies at a depth of 0.0 Å for O, 0.5 Å for Cu and 0.6 Å for Al", "hse06_gap_eV": 3.5, "r2scan_rvv10_gap_without_spin_orbit_coupling_eV": 2.24, "spin_orbit_coupling_included": true, "bare_ionisation_energy_eV": 5.93, "bare_electron_affinity_eV": 2.43}, "film": {"formula": "PtGe", "space_group": "Pnma", "lattice_lengths_A": [5.757, 3.713, 6.092], "face": "(001)", "cells_in_the_ending": 1, "outer_planes_before_relaxing": "Ge, Pt at 0.6 Å, Pt at 1.3 Å, Ge at 2.0 Å", "on_the_relaxed_bare_face": "each element's outermost atom lies at a depth of 0.0 Å for Ge and 0.9 Å for Pt", "note": "The lattice lengths are the unstrained crystal's, and the bare levels the strained film's.", "bare_work_function_eV": 4.76}, "fit": "3 cells of PtGe(001) on 4 of CuAlO₂(01-12), with [100] along [01-1-1], in 66.7 Å² and 176 atoms; the film is strained by +2.1% and +1.8% in the plane and −2.0% along its normal", "values": {"electron_barrier_eV": 1.81, "hole_barrier_eV": 1.69, "work_of_separation_J_per_m2": 0.84, "shortest_distance_across_A": 2.51, "interface_dipole_eV": 0.52}, "standard_errors": {}, "definitions": {"electron_barrier_eV": "The substrate's conduction edge less the Fermi level.", "hole_barrier_eV": "The Fermi level less the substrate's valence edge.", "work_of_separation_J_per_m2": "The energy to part the interface into two relaxed slabs, with the film still strained.", "shortest_distance_across_A": "The shortest distance between an atom of the substrate and one of the film.", "interface_dipole_eV": "How far joining raises the film's levels against the substrate's, from where a common vacuum level puts them."}, "search": ["the learned potential PET-MAD, with D3's dispersion, relaxed 32 placings, and has a work of separation of 0.86 J/m² for this one", "CuAlO₂ ends, before relaxing and in one cell of its face, in O, CuAl at 0.5 Å, O at 1.0 Å, O at 2.4 Å", "PtGe ends, before relaxing and in one cell of its face, in Ge, Pt at 0.6 Å, Pt at 1.3 Å, Ge at 2.0 Å"], "other_endings": [], "bonding": "shortest distance across 2.51 Å (Ge–Cu, the film's atom first); contacts within 1.17 times their covalent radii and 0.7 Å of both atoms' shortest: Ge–Cu 6.0 per nm² at 2.51–2.66 Å", "structure": {"cell_A": [[0.0, 5.881, 0.0], [-11.337, 0.0, 0.0], [0.0, 0.0, 43.2]], "symbols": "O Cu Al O O Cu Al O O Cu Al O O Cu Al O O Cu Al O O Cu Al O O Cu Al O O Cu Al O O Cu Al O O Cu Al O O Cu Al O O Cu Al O O Cu Al O O Cu Al O O Cu Al O O Cu Al O O Cu Al O O Cu Al O O Cu Al O O Cu Al O O Cu Al O O Cu Al O O Cu Al O O Cu Al O O Cu Al O O Cu Al O O Cu Al O O Cu Al O O Cu Al O O Cu Al O O Cu Al O O Cu Al O Ge Pt Pt Ge Ge Pt Pt Ge Ge Pt Pt Ge Ge Pt Pt Ge Ge Pt Pt Ge Ge Pt Pt Ge Ge Pt Pt Ge Ge Pt Pt Ge Ge Pt Pt Ge Ge Pt Pt Ge Ge Pt Pt Ge Ge Pt Pt Ge", "substrate_atoms": 128, "positions_from_the_learned_potential_A": [[-7.09, 2.82, 6.65], [-7.09, 1.03, 7.14], [-8.5, 3.79, 7.21], [-7.09, 5.09, 7.56], [-8.5, 3.54, 9.04], [-8.5, 1.75, 9.52], [-7.09, 4.71, 9.49], [-8.5, 5.85, 9.99], [-7.09, 4.25, 11.34], [-7.09, 2.47, 11.85], [-8.5, 5.41, 11.85], [-7.09, 0.68, 12.37], [-8.5, 4.94, 13.69], [-8.5, 3.15, 14.21], [-7.09, 0.21, 14.21], [-8.5, 1.36, 14.73], [-7.09, 5.62, 16.05], [-7.09, 3.83, 16.57], [-8.5, 0.89, 16.57], [-7.09, 2.04, 17.09], [-8.5, 0.42, 18.41], [-8.5, 4.51, 18.93], [-7.09, 1.57, 18.93], [-8.5, 2.73, 19.44], [-7.09, 1.13, 20.79], [-7.08, 5.23, 21.25], [-8.5, 2.29, 21.28], [-7.09, 3.45, 21.74], [-8.5, 1.9, 23.17], [-8.53, 0.11, 23.72], [-7.09, 3.18, 23.6], [-8.52, 4.19, 24.08], [-4.25, 2.82, 6.65], [-4.25, 1.03, 7.14], [-5.67, 3.79, 7.21], [-4.25, 5.09, 7.56], [-5.67, 3.54, 9.04], [-5.67, 1.75, 9.52], [-4.25, 4.71, 9.49], [-5.67, 5.85, 9.99], [-4.25, 4.25, 11.34], [-4.25, 2.47, 11.85], [-5.67, 5.41, 11.85], [-4.25, 0.68, 12.37], [-5.67, 4.94, 13.69], [-5.67, 3.15, 14.21], [-4.25, 0.21, 14.21], [-5.67, 1.36, 14.73], [-4.25, 5.62, 16.05], [-4.25, 3.83, 16.57], [-5.67, 0.89, 16.57], [-4.25, 2.04, 17.09], [-5.67, 0.42, 18.41], [-5.67, 4.51, 18.93], [-4.25, 1.57, 18.93], [-5.67, 2.73, 19.44], [-4.26, 1.12, 20.79], [-4.25, 5.23, 21.25], [-5.67, 2.29, 21.28], [-4.24, 3.45, 21.75], [-5.68, 1.9, 23.17], [-5.63, 0.11, 23.72], [-4.25, 3.14, 23.59], [-5.66, 4.18, 24.08], [-1.42, 2.82, 6.65], [-1.42, 1.03, 7.14], [-2.83, 3.79, 7.21], [-1.42, 5.09, 7.56], [-2.84, 3.54, 9.04], [-2.83, 1.75, 9.52], [-1.42, 4.71, 9.49], [-2.83, 5.85, 9.99], [-1.42, 4.25, 11.34], [-1.42, 2.47, 11.85], [-2.83, 5.41, 11.85], [-1.42, 0.68, 12.37], [-2.83, 4.94, 13.69], [-2.83, 3.15, 14.21], [-1.42, 0.21, 14.21], [-2.83, 1.36, 14.73], [-1.42, 5.62, 16.05], [-1.42, 3.83, 16.57], [-2.83, 0.89, 16.57], [-1.42, 2.04, 17.09], [-2.83, 0.42, 18.41], [-2.83, 4.51, 18.93], [-1.42, 1.57, 18.93], [-2.83, 2.72, 19.44], [-1.42, 1.12, 20.78], [-1.42, 5.22, 21.27], [-2.83, 2.26, 21.29], [-1.42, 3.44, 21.76], [-2.85, 1.86, 23.18], [-2.79, 0.09, 23.87], [-1.42, 3.11, 23.6], [-2.83, 4.11, 24.17], [-9.92, 2.82, 6.65], [-9.92, 1.03, 7.14], [-0.0, 3.79, 7.21], [-9.92, 5.09, 7.56], [-0.0, 3.54, 9.04], [-11.34, 1.75, 9.52], [-9.92, 4.71, 9.49], [-0.0, 5.85, 9.99], [-9.92, 4.25, 11.34], [-9.92, 2.47, 11.85], [0.0, 5.41, 11.85], [-9.92, 0.68, 12.37], [-11.34, 4.94, 13.69], [0.0, 3.15, 14.21], [-9.92, 0.21, 14.21], [0.0, 1.36, 14.73], [-9.92, 5.62, 16.05], [-9.92, 3.83, 16.57], [-11.34, 0.89, 16.57], [-9.92, 2.04, 17.09], [0.0, 0.42, 18.41], [0.0, 4.51, 18.93], [-9.92, 1.57, 18.93], [-0.0, 2.72, 19.44], [-9.92, 1.12, 20.79], [-9.92, 5.22, 21.26], [-0.0, 2.26, 21.29], [-9.93, 3.44, 21.75], [-11.32, 1.86, 23.17], [-0.04, 0.09, 23.85], [-9.92, 3.15, 23.59], [-0.01, 4.12, 24.16], [-7.07, 4.62, 36.55], [-8.96, 2.95, 35.9], [-8.97, 5.82, 35.37], [-7.07, 1.7, 34.85], [-8.96, 4.0, 33.64], [-7.07, 5.81, 33.06], [-7.07, 2.86, 32.4], [-8.96, 1.02, 31.79], [-7.08, 4.68, 30.7], [-8.96, 2.86, 30.07], [-8.97, 5.77, 29.45], [-7.07, 1.7, 28.87], [-8.97, 3.99, 27.63], [-7.08, 5.76, 27.19], [-7.07, 2.75, 26.59], [-8.97, 1.05, 25.99], [-10.85, 4.62, 36.55], [-1.41, 2.95, 35.9], [-1.41, 5.82, 35.37], [-10.85, 1.7, 34.85], [-1.4, 4.0, 33.64], [-10.85, 5.81, 33.06], [-10.85, 2.86, 32.4], [-1.4, 1.02, 31.79], [-10.86, 4.69, 30.7], [-1.4, 2.87, 30.08], [-1.41, 5.8, 29.45], [-10.85, 1.76, 28.82], [-1.4, 4.02, 27.68], [-10.85, 5.78, 27.21], [-10.9, 2.8, 26.54], [-1.4, 0.93, 25.92], [-3.29, 4.62, 36.55], [-5.19, 2.95, 35.9], [-5.19, 5.82, 35.37], [-3.29, 1.7, 34.85], [-5.18, 4.0, 33.64], [-3.29, 5.81, 33.06], [-3.29, 2.86, 32.4], [-5.18, 1.02, 31.79], [-3.3, 4.69, 30.7], [-5.18, 2.86, 30.07], [-5.2, 5.77, 29.45], [-3.29, 1.76, 28.82], [-5.17, 3.99, 27.63], [-3.31, 5.78, 27.21], [-3.24, 2.8, 26.54], [-5.17, 1.04, 25.98]], "relaxed_positions_A": [[-7.09, 2.82, 6.65], [-7.09, 1.03, 7.14], [-8.5, 3.79, 7.21], [-7.09, 5.09, 7.56], [-8.5, 3.54, 9.04], [-8.5, 1.75, 9.52], [-7.09, 4.71, 9.49], [-8.5, 5.85, 9.99], [-7.09, 4.25, 11.34], [-7.09, 2.47, 11.85], [-8.5, 5.41, 11.85], [-7.09, 0.68, 12.37], [-8.5, 4.94, 13.69], [-8.5, 3.15, 14.21], [-7.09, 0.21, 14.21], [-8.5, 1.36, 14.73], [-7.09, 5.62, 16.05], [-7.09, 3.83, 16.57], [-8.5, 0.89, 16.57], [-7.09, 2.04, 17.09], [-8.5, 0.42, 18.41], [-8.5, 4.51, 18.93], [-7.09, 1.57, 18.93], [-8.51, 2.73, 19.43], [-7.09, 1.13, 20.77], [-7.09, 5.23, 21.24], [-8.51, 2.28, 21.27], [-7.09, 3.45, 21.71], [-8.48, 1.88, 23.14], [-8.53, 0.08, 23.7], [-7.09, 3.17, 23.55], [-8.51, 4.16, 24.07], [-4.25, 2.82, 6.65], [-4.25, 1.03, 7.14], [-5.67, 3.79, 7.21], [-4.25, 5.09, 7.56], [-5.67, 3.54, 9.04], [-5.67, 1.75, 9.52], [-4.25, 4.71, 9.49], [-5.67, 5.85, 9.99], [-4.25, 4.25, 11.34], [-4.25, 2.47, 11.85], [-5.67, 5.41, 11.85], [-4.25, 0.68, 12.37], [-5.67, 4.94, 13.69], [-5.67, 3.15, 14.21], [-4.25, 0.21, 14.21], [-5.67, 1.36, 14.73], [-4.25, 5.62, 16.05], [-4.25, 3.83, 16.57], [-5.67, 0.89, 16.57], [-4.25, 2.04, 17.09], [-5.67, 0.42, 18.41], [-5.67, 4.51, 18.93], [-4.25, 1.57, 18.93], [-5.67, 2.73, 19.43], [-4.26, 1.12, 20.78], [-4.24, 5.22, 21.26], [-5.67, 2.28, 21.27], [-4.24, 3.44, 21.75], [-5.69, 1.88, 23.14], [-5.64, 0.08, 23.7], [-4.26, 3.12, 23.59], [-5.67, 4.16, 24.07], [-1.42, 2.82, 6.65], [-1.42, 1.03, 7.14], [-2.83, 3.79, 7.21], [-1.42, 5.09, 7.56], [-2.84, 3.54, 9.04], [-2.83, 1.75, 9.52], [-1.42, 4.71, 9.49], [-2.83, 5.85, 9.99], [-1.42, 4.25, 11.34], [-1.42, 2.47, 11.85], [-2.83, 5.41, 11.85], [-1.42, 0.68, 12.37], [-2.83, 4.94, 13.69], [-2.83, 3.15, 14.21], [-1.42, 0.21, 14.21], [-2.83, 1.36, 14.73], [-1.42, 5.62, 16.05], [-1.42, 3.83, 16.57], [-2.83, 0.89, 16.57], [-1.42, 2.04, 17.09], [-2.83, 0.42, 18.41], [-2.83, 4.51, 18.93], [-1.42, 1.57, 18.93], [-2.83, 2.73, 19.44], [-1.42, 1.1, 20.78], [-1.42, 5.2, 21.28], [-2.83, 2.25, 21.3], [-1.42, 3.42, 21.78], [-2.86, 1.83, 23.17], [-2.8, 0.04, 23.82], [-1.42, 3.06, 23.63], [-2.83, 4.07, 24.17], [-9.92, 2.82, 6.65], [-9.92, 1.03, 7.14], [-0.0, 3.79, 7.21], [-9.92, 5.09, 7.56], [-0.0, 3.54, 9.04], [-11.34, 1.75, 9.52], [-9.92, 4.71, 9.49], [-0.0, 5.85, 9.99], [-9.92, 4.25, 11.34], [-9.92, 2.47, 11.85], [0.0, 5.41, 11.85], [-9.92, 0.68, 12.37], [-11.34, 4.94, 13.69], [0.0, 3.15, 14.21], [-9.92, 0.21, 14.21], [0.0, 1.36, 14.73], [-9.92, 5.62, 16.05], [-9.92, 3.83, 16.57], [-11.34, 0.89, 16.57], [-9.92, 2.04, 17.09], [0.0, 0.42, 18.41], [0.0, 4.51, 18.93], [-9.92, 1.57, 18.93], [-0.0, 2.73, 19.44], [-9.92, 1.12, 20.78], [-9.93, 5.22, 21.26], [-0.0, 2.25, 21.3], [-9.93, 3.44, 21.74], [-11.31, 1.83, 23.17], [-0.03, 0.04, 23.82], [-9.91, 3.12, 23.58], [-0.0, 4.08, 24.17], [-7.07, 4.65, 36.63], [-8.97, 2.98, 35.98], [-8.97, 5.85, 35.45], [-7.07, 1.73, 34.93], [-8.96, 4.04, 33.72], [-7.07, 5.84, 33.14], [-7.07, 2.89, 32.48], [-8.96, 1.05, 31.87], [-7.07, 4.69, 30.77], [-8.97, 2.86, 30.14], [-8.97, 5.78, 29.51], [-7.07, 1.71, 28.95], [-8.96, 4.09, 27.66], [-7.07, 5.85, 27.18], [-7.08, 2.81, 26.72], [-9.01, 1.03, 25.98], [-10.85, 4.65, 36.63], [-1.41, 2.98, 35.98], [-1.41, 5.85, 35.45], [-10.85, 1.73, 34.93], [-1.4, 4.04, 33.72], [-10.85, 5.84, 33.14], [-10.85, 2.89, 32.48], [-1.4, 1.05, 31.87], [-10.85, 4.7, 30.77], [-1.4, 2.87, 30.15], [-1.41, 5.79, 29.52], [-10.85, 1.75, 28.91], [-1.4, 4.03, 27.72], [-10.89, 5.84, 27.2], [-10.84, 2.84, 26.66], [-1.41, 0.99, 25.88], [-3.29, 4.65, 36.63], [-5.19, 2.98, 35.98], [-5.19, 5.85, 35.45], [-3.29, 1.73, 34.93], [-5.18, 4.04, 33.72], [-3.3, 5.84, 33.14], [-3.3, 2.89, 32.48], [-5.18, 1.05, 31.87], [-3.29, 4.7, 30.77], [-5.18, 2.86, 30.14], [-5.18, 5.78, 29.51], [-3.29, 1.75, 28.9], [-5.19, 4.08, 27.66], [-3.26, 5.84, 27.2], [-3.3, 2.85, 26.66], [-5.14, 1.03, 25.97]], "largest_force_eV_per_A": 0.04}, "run_times": ["structure search with the learned potential PET-MAD and D3 (176 atoms): 459 s on 16 vCPUs (AMD EPYC).", "r²SCAN+rVV10 potentials and edges of a bulk crystal in our DFT code (4 atoms): 5 s on 16 vCPUs (AMD EPYC).", "HSE06 band edges of a bulk crystal in our DFT code (4 atoms): 6 s on 16 vCPUs (AMD EPYC).", "r²SCAN+rVV10 relaxation of a slab in our DFT code, 3 runs (48 to 176 atoms): 143 to 723 s each on 16 vCPUs (Intel Xeon).", "r²SCAN+rVV10 single point of a slab in our DFT code (176 atoms): 276 s on 60 vCPUs (Intel Xeon).", "r²SCAN+rVV10 single point of a slab in our DFT code, 2 runs (48 to 128 atoms): 61 to 179 s each on 16 vCPUs (AMD EPYC)."]}